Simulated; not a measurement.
{"material": "F-43m BAs(110) on C2/c Nb₂O₅(001)", "family": "junctions of semiconductors and insulators", "design": {"substrate": "Nb2O5", "film": "BAs", "fit": 1}, "method": "One abrupt interface between two stoichiometric slabs in vacuum, at 0 K, with the film strained to the substrate. Indices are on the axes of each space group's standard setting. Each crystal was relaxed beforehand in r²SCAN+rVV10 in VASP. The learned potential PET-MAD ranked its faces and endings, and with D3 chose the arrangement, and but for magnetic metals and some other magnets set the film's thinning and inner displacements and each slab's far face, which DFT holds as they are. r²SCAN+rVV10 in our DFT code (PAW, 480 eV, dipole correction) relaxed up to 6 Å on each side of the interface, and the same atoms of each slab alone, for up to three pairs of endings. The values are those of the pair with the highest work of separation less the cost of its two cuts, which is the potential's less what the bare slabs gain in DFT. Band edges are those of the unstrained bulk crystals in HSE06, plus any spin–orbit shift from r²SCAN in VASP, lined up by the atoms' potentials in each slab's middle, and followed to the interface along any field there.", "check_against_measurements": {"summary": "The valence offsets were compared with published measurements on 103 pairs, whatever face was measured, and the conduction offsets on 40, many of them derived from measured gaps. They were 0.91 and 0.93 eV off (root mean square). Half of the valence offsets were within 0.38 eV, but 19 missed by over 1 eV, and the worst by 3.9 eV. Sorted afterwards, those with a face that is said to be made neutral by a partly filled plane, or with a warning of a field, did no better than predicting no change, and those with a gap of over 6 eV were about 1.2 eV off. The work and the dipole are unchecked. About a fifth of the library was added after this comparison: most of its magnets, ordered alloys and semimetals, every crystal of over 24 atoms, and those with Pr, Nd or a noble gas.", "properties": {"valence offset": {"bar": "missed, with a mean error in a change of 0.92 eV, against a bar of 0.35 and 1.76 for predicting no change", "least_change_taken_as_resolved": "0.95 eV"}, "conduction offset": {"bar": "missed, with a mean error in a change of 0.70 eV, against a bar of 0.35 and 1.42 for predicting no change", "least_change_taken_as_resolved": "0.95 eV"}}}, "known_limit": "Our DFT code often warns that a k-mesh, which is shifted off Γ, lacks the crystal's symmetry. For 107 bulk crystals with that warning, the HSE06 gaps were within 0.1 eV of VASP's. Its effect on the slabs is untested.", "warnings": ["Nothing tests how far the two crystals would react in time, or whether this interface could be grown. Other faces, endings or oxygen contents can give very different values."], "caution": "Some of these results are doubtful; see the notes after them.", "substrate": {"formula": "Nb2O5", "space_group": "C2/c", "lattice_lengths_A": [12.77, 4.868, 5.545], "face": "(001)", "cells_in_the_ending": 1, "outer_planes_before_relaxing": "O, O at 0.9 Å, Nb₂O at 1.5 Å, O at 2.2 Å", "on_the_relaxed_bare_face": "each element's outermost atom lies at a depth of 0.0 Å for O and 1.4 Å for Nb", "hse06_gap_eV": 4.11, "r2scan_rvv10_gap_without_spin_orbit_coupling_eV": 3.09, "spin_orbit_coupling_included": true, "bare_ionisation_energy_eV": 8.95, "bare_electron_affinity_eV": 4.84}, "film": {"formula": "BAs", "space_group": "F-43m", "lattice_lengths_A": [4.78, 4.78, 4.78], "face": "(110)", "cells_in_the_ending": 1, "outer_planes_before_relaxing": "BAs, BAs at 1.7 Å", "on_the_relaxed_bare_face": "each element's outermost atom lies at a depth of 0.0 Å for As and 0.6 Å for B", "note": "The lattice lengths are the unstrained crystal's, and the bare levels the strained film's.", "hse06_gap_eV": 1.75, "r2scan_rvv10_gap_without_spin_orbit_coupling_eV": 1.34, "spin_orbit_coupling_included": true, "bare_ionisation_energy_eV": 5.34, "bare_electron_affinity_eV": 3.58}, "fit": "4 cells of BAs(110) on 2 of Nb₂O₅(001), with [1-10] along [1-10], in 62.2 Å² and 210 atoms; the film is strained by +1.1% and −4.9% in the plane and +1.3% along its normal", "values": {"valence_offset_eV": 3.39, "conduction_offset_eV": 1.04, "work_of_separation_J_per_m2": 0.95, "shortest_distance_across_A": 1.42, "interface_dipole_eV": -0.23, "alignment": "staggered (type II), with the lower conduction edge in Nb₂O₅ and the higher valence edge in BAs"}, "standard_errors": {}, "definitions": {"valence_offset_eV": "The film's valence edge less the substrate's.", "conduction_offset_eV": "The film's conduction edge less the substrate's.", "work_of_separation_J_per_m2": "The energy to part the interface into two relaxed slabs, with the film still strained.", "shortest_distance_across_A": "The shortest distance between an atom of the substrate and one of the film.", "interface_dipole_eV": "How far joining raises the film's levels against the substrate's, from where a common vacuum level puts them."}, "search": ["the learned potential PET-MAD, with D3's dispersion, relaxed 32 placings, and has a work of separation of 1.21 J/m² for this one", "Nb₂O₅ ends, before relaxing and in one cell of its face, in O, O at 0.9 Å, Nb₂O at 1.5 Å, O at 2.2 Å", "BAs ends, before relaxing and in one cell of its face, in BAs, BAs at 1.7 Å"], "other_endings": [], "bonding": "shortest distance across 1.42 Å (B–O, the film's atom first); contacts within 1.17 times their covalent radii and 0.7 Å of both atoms' shortest: B–O 3.2 per nm² at 1.42 Å, As–Nb 4.8 per nm² at 2.92–3.26 Å", "structure": {"cell_A": [[2.434, 6.385, 0.0], [-7.302, 6.385, 0.0], [0.0, 0.0, 57.6]], "symbols": "O O Nb O Nb O O O O Nb O Nb O O O O Nb O Nb O O O O Nb O Nb O O O O Nb O Nb O O O O Nb O Nb O O O O Nb O Nb O O O O Nb O Nb O O O O Nb O Nb O O O O Nb O Nb O O O O Nb O Nb O O O O Nb O Nb O O O O Nb O Nb O O O O Nb O Nb O O B As B As B As B As B As B As B As B As B As B As B As B As B As B As B As B As B As B As B As B As B As B As B As B As B As B As B As B As B As B As B As B As B As B As B As B As B As B As B As B As B As B As B As B As B As B As B As B As B As B As B As B As B As B As B As B As", "substrate_atoms": 98, "positions_from_the_learned_potential_A": [[-2.63, 6.71, 7.28], [-5.02, 7.81, 8.23], [-3.57, 6.46, 8.67], [0.84, 4.54, 8.43], [-6.08, 9.13, 9.02], [-0.36, 1.91, 9.58], [-2.13, 5.8, 9.98], [-5.17, 9.39, 10.52], [-4.55, 6.79, 10.93], [-1.18, 5.74, 11.54], [-0.5, 3.96, 11.52], [-3.62, 8.52, 11.61], [0.35, 1.17, 12.24], [-5.15, 11.44, 12.75], [-4.59, 8.55, 13.11], [-0.35, 6.04, 13.62], [1.18, 5.02, 14.27], [0.49, 3.24, 14.27], [-6.13, 7.84, 14.27], [-2.79, 6.82, 14.92], [-4.59, 10.7, 15.43], [-5.14, 7.83, 15.78], [0.35, 5.32, 16.3], [-1.18, 4.3, 16.94], [-0.49, 2.52, 16.95], [-3.61, 7.12, 16.95], [-2.08, 6.1, 17.6], [-5.14, 9.98, 18.11], [-4.59, 7.11, 18.46], [-0.35, 4.6, 18.97], [1.18, 3.58, 19.62], [0.49, 1.8, 19.62], [-6.13, 6.4, 19.63], [-5.22, 11.77, 20.28], [-4.57, 9.24, 20.77], [-5.15, 6.38, 21.17], [0.38, 3.87, 21.67], [-3.63, 9.27, 22.28], [-2.92, 7.46, 22.38], [1.27, 5.72, 22.27], [-4.49, 11.04, 22.99], [-5.15, 8.43, 23.44], [0.39, 5.64, 23.89], [-0.36, 3.16, 24.32], [-6.15, 8.67, 24.9], [-6.81, 6.79, 25.01], [-1.19, 5.08, 24.96], [-5.04, 10.09, 25.52], [-0.56, 4.52, 26.63], [-0.2, 0.32, 7.28], [-0.16, 7.81, 8.23], [1.3, 6.46, 8.67], [-4.03, 4.54, 8.43], [-1.21, 9.13, 9.02], [-2.79, 8.3, 9.58], [-4.56, 12.18, 9.98], [-2.74, 3.0, 10.52], [0.32, 6.79, 10.93], [-6.05, 5.74, 11.54], [-2.93, 10.35, 11.52], [-1.18, 2.14, 11.61], [-2.08, 7.55, 12.24], [-2.71, 5.05, 12.75], [-2.16, 2.17, 13.11], [-5.22, 6.04, 13.62], [-3.69, 5.02, 14.27], [-1.95, 9.63, 14.27], [-1.26, 7.84, 14.27], [-0.35, 0.44, 14.92], [-2.16, 4.31, 15.43], [-0.28, 7.83, 15.78], [-4.52, 5.32, 16.3], [-3.61, 10.69, 16.94], [-2.92, 8.91, 16.95], [1.26, 7.12, 16.95], [-6.95, 6.1, 17.6], [-2.71, 3.59, 18.11], [0.28, 7.11, 18.46], [-5.22, 4.6, 18.97], [-3.69, 3.58, 19.62], [-1.95, 8.19, 19.62], [-1.26, 6.4, 19.63], [-2.79, 5.38, 20.28], [-2.14, 2.87, 20.77], [-0.28, 6.38, 21.18], [-2.07, 10.24, 21.7], [-1.18, 2.91, 22.26], [-0.49, 1.1, 22.32], [-3.62, 5.71, 22.29], [-2.01, 4.75, 22.96], [-0.23, 8.56, 23.48], [-4.59, 5.63, 23.86], [-2.81, 9.51, 24.38], [-1.21, 8.84, 24.96], [-1.51, 6.92, 25.3], [-3.7, 11.45, 24.98], [-2.78, 4.11, 25.32], [-5.18, 5.29, 26.59], [-4.38, 10.89, 49.78], [-4.08, 8.94, 50.32], [-0.08, 3.8, 48.43], [1.59, 5.0, 48.4], [-4.64, 10.99, 46.68], [-4.19, 8.99, 46.7], [-3.13, 8.6, 44.99], [1.59, 5.0, 44.99], [-4.65, 10.99, 43.27], [-4.19, 8.99, 43.27], [-3.13, 8.6, 41.56], [1.59, 5.0, 41.56], [-4.65, 10.99, 39.85], [-4.19, 8.99, 39.85], [-0.08, 3.81, 38.14], [1.59, 5.0, 38.14], [-4.65, 10.99, 36.42], [-4.19, 8.99, 36.42], [-3.13, 8.6, 34.71], [1.59, 5.0, 34.71], [-4.65, 10.99, 33.0], [-4.19, 8.99, 33.0], [-3.12, 8.6, 31.31], [1.59, 5.0, 31.31], [-4.61, 11.01, 29.64], [-4.23, 9.0, 29.61], [-2.95, 8.39, 28.23], [1.73, 5.09, 27.94], [-5.6, 7.69, 49.78], [-5.3, 5.75, 50.32], [1.14, 7.0, 48.43], [0.37, 1.81, 48.4], [-5.86, 7.8, 46.68], [-5.4, 5.8, 46.7], [-4.34, 5.4, 44.99], [0.37, 1.81, 44.99], [-5.86, 7.8, 43.27], [-5.41, 5.8, 43.27], [-4.34, 5.4, 41.56], [0.37, 1.81, 41.56], [-5.86, 7.8, 39.85], [-5.41, 5.8, 39.85], [1.13, 7.0, 38.14], [0.37, 1.81, 38.14], [-5.86, 7.8, 36.42], [-5.41, 5.8, 36.42], [-4.34, 5.4, 34.71], [0.37, 1.81, 34.71], [-5.86, 7.8, 33.0], [-5.41, 5.8, 33.0], [-4.33, 5.42, 31.28], [0.37, 1.79, 31.27], [-5.87, 7.79, 29.52], [-5.38, 5.78, 29.56], [-4.43, 5.19, 27.77], [0.45, 1.93, 27.72], [-2.55, 2.9, 49.78], [0.18, 7.35, 50.32], [-3.12, 8.59, 48.43], [-3.89, 3.4, 48.4], [-2.82, 3.01, 46.68], [0.07, 7.39, 46.7], [1.13, 7.0, 44.99], [-3.89, 3.41, 44.99], [-2.82, 3.01, 43.27], [0.07, 7.4, 43.27], [1.13, 7.0, 41.56], [-3.89, 3.41, 41.56], [-2.82, 3.01, 39.85], [0.07, 7.4, 39.85], [-3.13, 8.6, 38.14], [-3.89, 3.41, 38.14], [-2.82, 3.01, 36.42], [0.07, 7.4, 36.42], [1.13, 7.0, 34.71], [-3.89, 3.41, 34.71], [-2.82, 3.01, 33.0], [0.07, 7.4, 33.0], [1.13, 6.98, 31.31], [-3.88, 3.41, 31.28], [-2.79, 3.0, 29.58], [0.06, 7.4, 29.59], [1.43, 7.01, 28.19], [-1.4, 9.57, 27.81], [-1.34, 6.1, 49.78], [-1.04, 4.16, 50.32], [-4.34, 5.4, 48.43], [-2.67, 6.6, 48.4], [-1.6, 6.2, 46.68], [-1.14, 4.2, 46.7], [-0.08, 3.81, 44.99], [-2.67, 6.6, 44.99], [-1.61, 6.2, 43.27], [-1.15, 4.2, 43.27], [-0.08, 3.81, 41.56], [-2.67, 6.6, 41.56], [-1.61, 6.2, 39.85], [-1.15, 4.2, 39.85], [-4.34, 5.4, 38.14], [-2.67, 6.6, 38.14], [-1.61, 6.2, 36.42], [-1.15, 4.2, 36.42], [-0.08, 3.81, 34.71], [-2.67, 6.6, 34.71], [-1.61, 6.2, 33.0], [-1.15, 4.2, 33.0], [-0.09, 3.8, 31.28], [-2.66, 6.61, 31.3], [-1.63, 6.19, 29.57], [-1.14, 4.22, 29.56], [-0.02, 3.99, 27.83], [-2.75, 6.48, 27.86]], "relaxed_positions_A": [[-2.63, 6.71, 7.28], [-5.02, 7.81, 8.23], [-3.57, 6.46, 8.67], [0.84, 4.54, 8.43], [-6.08, 9.13, 9.02], [-0.36, 1.91, 9.58], [-2.13, 5.8, 9.98], [-5.17, 9.39, 10.52], [-4.55, 6.79, 10.93], [-1.18, 5.74, 11.54], [-0.5, 3.96, 11.52], [-3.62, 8.52, 11.61], [0.35, 1.17, 12.24], [-5.15, 11.44, 12.75], [-4.59, 8.55, 13.11], [-0.35, 6.04, 13.62], [1.18, 5.02, 14.27], [0.49, 3.24, 14.27], [-6.13, 7.84, 14.27], [-2.79, 6.82, 14.92], [-4.59, 10.7, 15.43], [-5.14, 7.83, 15.78], [0.35, 5.32, 16.3], [-1.18, 4.3, 16.94], [-0.49, 2.52, 16.95], [-3.61, 7.12, 16.95], [-2.08, 6.1, 17.6], [-5.14, 9.98, 18.11], [-4.59, 7.11, 18.46], [-0.35, 4.6, 18.97], [1.18, 3.58, 19.62], [0.49, 1.8, 19.62], [-6.13, 6.4, 19.63], [-5.22, 11.77, 20.28], [-4.57, 9.24, 20.76], [-5.15, 6.38, 21.14], [0.38, 3.88, 21.65], [-3.64, 9.23, 22.28], [-2.91, 7.44, 22.34], [1.3, 5.68, 22.29], [-4.51, 11.01, 22.98], [-5.14, 8.39, 23.38], [0.39, 5.62, 23.87], [-0.35, 3.15, 24.3], [-6.16, 8.59, 24.86], [-6.83, 6.74, 24.97], [-1.2, 5.04, 24.97], [-5.02, 9.95, 25.51], [-0.56, 4.5, 26.62], [-0.2, 0.32, 7.28], [-0.16, 7.81, 8.23], [1.3, 6.46, 8.67], [-4.03, 4.54, 8.43], [-1.21, 9.13, 9.02], [-2.79, 8.3, 9.58], [-4.56, 12.18, 9.98], [-2.74, 3.0, 10.52], [0.32, 6.79, 10.93], [-6.05, 5.74, 11.54], [-2.93, 10.35, 11.52], [-1.18, 2.14, 11.61], [-2.08, 7.55, 12.24], [-2.71, 5.05, 12.75], [-2.16, 2.17, 13.11], [-5.22, 6.04, 13.62], [-3.69, 5.02, 14.27], [-1.95, 9.63, 14.27], [-1.26, 7.84, 14.27], [-0.35, 0.44, 14.92], [-2.16, 4.31, 15.43], [-0.28, 7.83, 15.78], [-4.52, 5.32, 16.3], [-3.61, 10.69, 16.94], [-2.92, 8.91, 16.95], [1.26, 7.12, 16.95], [-6.95, 6.1, 17.6], [-2.71, 3.59, 18.11], [0.28, 7.11, 18.46], [-5.22, 4.6, 18.97], [-3.69, 3.58, 19.62], [-1.95, 8.19, 19.62], [-1.26, 6.4, 19.63], [-2.79, 5.38, 20.28], [-2.14, 2.87, 20.75], [-0.26, 6.38, 21.14], [-2.07, 10.24, 21.67], [-1.18, 2.88, 22.26], [-0.47, 1.08, 22.28], [-3.63, 5.67, 22.33], [-2.01, 4.73, 22.92], [-0.22, 8.55, 23.43], [-4.62, 5.63, 23.85], [-2.81, 9.5, 24.37], [-1.21, 8.79, 24.93], [-1.52, 6.89, 25.17], [-3.74, 11.38, 25.09], [-2.8, 4.09, 25.3], [-5.13, 5.28, 26.59], [-4.38, 10.89, 49.79], [-4.08, 8.95, 50.33], [-0.08, 3.81, 48.44], [1.58, 5.0, 48.41], [-4.65, 10.99, 46.68], [-4.19, 8.99, 46.71], [-3.13, 8.6, 44.99], [1.58, 5.01, 44.99], [-4.65, 11.0, 43.28], [-4.2, 9.0, 43.28], [-3.13, 8.6, 41.57], [1.58, 5.01, 41.57], [-4.65, 11.0, 39.86], [-4.2, 9.0, 39.85], [-0.09, 3.81, 38.14], [1.58, 5.01, 38.14], [-4.65, 11.0, 36.43], [-4.2, 9.0, 36.43], [-3.13, 8.6, 34.72], [1.58, 5.01, 34.72], [-4.65, 11.0, 33.01], [-4.2, 9.0, 33.0], [-3.13, 8.6, 31.32], [1.59, 5.0, 31.31], [-4.63, 11.02, 29.62], [-4.24, 9.0, 29.61], [-2.95, 8.34, 28.26], [1.79, 5.1, 27.82], [-5.6, 7.7, 49.79], [-5.3, 5.76, 50.33], [1.13, 7.0, 48.44], [0.37, 1.81, 48.41], [-5.87, 7.8, 46.68], [-5.41, 5.8, 46.71], [-4.35, 5.41, 44.99], [0.37, 1.81, 44.99], [-5.87, 7.8, 43.28], [-5.41, 5.81, 43.28], [-4.35, 5.41, 41.57], [0.37, 1.81, 41.57], [-5.87, 7.8, 39.86], [-5.41, 5.81, 39.85], [1.13, 7.01, 38.14], [0.37, 1.81, 38.14], [-5.87, 7.8, 36.43], [-5.41, 5.81, 36.43], [-4.35, 5.41, 34.72], [0.37, 1.81, 34.72], [-5.87, 7.8, 33.01], [-5.41, 5.81, 33.0], [-4.33, 5.42, 31.28], [0.36, 1.8, 31.27], [-5.89, 7.78, 29.53], [-5.38, 5.77, 29.55], [-4.38, 5.19, 27.79], [0.46, 1.92, 27.69], [-2.56, 2.91, 49.79], [0.18, 7.35, 50.33], [-3.13, 8.6, 48.44], [-3.89, 3.41, 48.41], [-2.82, 3.01, 46.68], [0.07, 7.4, 46.71], [1.13, 7.01, 44.99], [-3.89, 3.41, 44.99], [-2.83, 3.02, 43.28], [0.06, 7.4, 43.28], [1.13, 7.01, 41.57], [-3.89, 3.41, 41.57], [-2.83, 3.02, 39.86], [0.06, 7.4, 39.85], [-3.13, 8.6, 38.14], [-3.89, 3.41, 38.14], [-2.83, 3.02, 36.43], [0.06, 7.4, 36.43], [1.13, 7.01, 34.72], [-3.89, 3.41, 34.72], [-2.83, 3.02, 33.01], [0.06, 7.4, 33.0], [1.13, 6.99, 31.33], [-3.88, 3.42, 31.28], [-2.78, 2.99, 29.59], [0.07, 7.4, 29.62], [1.42, 7.02, 28.2], [-1.4, 9.54, 27.81], [-1.34, 6.1, 49.79], [-1.04, 4.16, 50.33], [-4.34, 5.41, 48.44], [-2.68, 6.6, 48.41], [-1.61, 6.21, 46.68], [-1.15, 4.21, 46.71], [-0.09, 3.81, 44.99], [-2.68, 6.6, 44.99], [-1.61, 6.21, 43.28], [-1.15, 4.21, 43.28], [-0.09, 3.81, 41.57], [-2.68, 6.6, 41.57], [-1.61, 6.21, 39.86], [-1.15, 4.21, 39.85], [-4.35, 5.41, 38.14], [-2.68, 6.6, 38.14], [-1.61, 6.21, 36.43], [-1.15, 4.21, 36.43], [-0.09, 3.81, 34.72], [-2.68, 6.6, 34.72], [-1.61, 6.21, 33.01], [-1.15, 4.21, 33.0], [-0.09, 3.81, 31.28], [-2.66, 6.61, 31.3], [-1.63, 6.22, 29.58], [-1.13, 4.23, 29.55], [0.02, 4.0, 27.81], [-2.67, 6.45, 27.76]], "largest_force_eV_per_A": 0.05}, "notes_on_the_results": {"warnings": ["Alone, the slab of BAs has states deep in its gap, as a face that isn't fully reconstructed does. Its bare levels, the dipole and the work may therefore be far from a real surface's, and so may the line-up where the crystals hardly bond."]}, "run_times": ["structure search with the learned potential PET-MAD and D3 (210 atoms): 465 s on 16 vCPUs (AMD EPYC).", "r²SCAN+rVV10 potentials and edges of a bulk crystal in our DFT code, 2 runs (2 to 14 atoms): 4 to 8 s each on 16 vCPUs (AMD EPYC, Intel Xeon).", "HSE06 band edges of a bulk crystal in our DFT code, 2 runs (2 to 14 atoms): 8 to 19 s each on 16 vCPUs (Intel Xeon).", "r²SCAN+rVV10 relaxation of a slab in our DFT code, 3 runs (98 to 210 atoms): 62 to 1,211 s each on 16 vCPUs (AMD EPYC).", "r²SCAN+rVV10 single point of a slab in our DFT code, 3 runs (98 to 210 atoms): 202 to 386 s each on 16 vCPUs (AMD EPYC, Intel Xeon)."]}